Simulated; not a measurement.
{"title": "Diffusion of Li through V₂AlC, as an interstitial", "series": ["Guests in V₂AlC, between the sites", "Li in conducting carbides, between the sites"], "method": "Plane-wave PAW DFT in our DFT code, in a neutral periodic cell of the ideal crystal, of fixed size, at 0 K, with no zero-point energy or spin–orbit coupling. The learned potential PET-OMat-S 1.0 proposed starting structures, and gives none of the values. r²SCAN relaxed them with quicker settings: a 2×2×2 k-mesh, a smearing of 0.2 eV, coarser grids, larger cores for a host's late metals, and plane waves that fade out around 390 eV. r²SCAN's energies are single points at those structures, on a 6×6×5 mesh (interpolated from a coarser one) with that cutoff at 390 eV and a search for lower electronic and magnetic states, and are extrapolated from a smearing of 0.1 eV to none. PBEsol, RPBE and optB86b-vdW gave single points on the coarse mesh, with spin only where r²SCAN has moments and with those structures stretched to each one's own lattice, and take r²SCAN's correction for the mesh.", "search": "The potential found 14 forms and tried 45 paths between them. r²SCAN then made 17 relaxations, screened the saddles that could matter by single points, and made 11 climbing-image elastic bands, from bent starts. No saddle's vibrations were calculated. The search lets the guest push out a host atom that stays near, but adds no other defect to the ideal crystal. This is diffusion through the perfect lattice, while in a real film grain boundaries are often much faster.", "definitions": "The migration barrier is the highest saddle of the lowest path found on which the guest can travel without end, over the defect's lowest form. The highest saddle over the guest's own element is the solution energy plus the barrier. The guest comes from body-centred cubic Li. The host's formation energy takes its carbon from diamond. A relaxation volume is by how much the defect would swell the crystal at a fixed shape (which the bulk modulus also assumes), and directions are on the conventional cell's three axes.", "known_errors": "Interstitials' barriers in compounds haven't been checked against measurements. In tests, a final mesh 1.6 times as dense moved 9 barriers by 0.01 eV on average (0.4% of their size, and 0.03 eV at most), and 21 vacancies' formation energies by 0.03 eV on average (1.4% of their size, and 0.13 eV at most). Cells of twice the size moved 14 barriers by 0.09 eV on average (3.0% of their size, and 0.39 eV at most), and 12 vacancies' formation energies by 0.07 eV on average (2.3% of their size, and 0.29 eV at most). VASP in our DFT code's place moved 7 barriers by 0.01 eV on average (0.3% of their size, and 0.02 eV at most), and 4 vacancies' formation energies by 0.01 eV on average (0.3% of their size, and 0.02 eV at most). The search can miss a lower path or form. Of 53 routes that a test searched again, twice as hard and with other potentials, 4 ended with a saddle or a resting form over 0.1 eV lower, and 2 with one that much higher, by up to 23% of the barrier. ", "doubts": ["Some of these results are doubtful; see the notes after them."], "host": {"name": "V₂AlC", "structure": "layered MAX phase", "space_group": "P6_3/mmc (194)", "r²SCAN lattice constants, Å": [2.886, 2.886, 13.119], "r²SCAN bulk modulus, GPa": 185, "supercell": "128 sites, at least 11.54 Å from their images", "formation energy, eV per atom": {"r²SCAN": -0.62, "PBEsol": -0.58, "RPBE": -0.56, "optB86b-vdW": -0.57}}, "values": {"migration barrier, eV": {"r²SCAN": 0.72, "PBEsol": 0.71, "RPBE": 0.63, "optB86b-vdW": 0.67}, "solution energy, eV": {"r²SCAN": 2.73, "PBEsol": 2.66, "RPBE": 2.6, "optB86b-vdW": 2.58}, "highest saddle over the guest's own element, eV": {"r²SCAN": 3.45, "PBEsol": 3.37, "RPBE": 3.23, "optB86b-vdW": 3.25}, "directions": "That barrier is for travel within the (0 0 1) plane or any equivalent.", "migration barrier in all three dimensions (an upper bound), eV": {"r²SCAN": 3.92, "PBEsol": 4.17, "RPBE": 3.97, "optB86b-vdW": 4.02}, "agreement": "r²SCAN, PBEsol, RPBE and optB86b-vdW put the migration barrier from 0.63 to 0.72 eV, a spread of 12% of r²SCAN's value."}, "rates": {"about": "Each is log₁₀ of a rate in s⁻¹, as ν exp(−E/kT) with that functional's energy. ν is 7.7 THz, the frequency in a sine-shaped well of the limiting hop's r²SCAN height, length and mass. That leaves out the entropy and the number of equivalent hops, which can add two or more decades, and an error of 0.1 eV is 0.75 decades at 400 °C.", "one interstitial's passages over the highest saddle": {"100 °C": {"r²SCAN": 3.2, "PBEsol": 3.3, "RPBE": 4.4, "optB86b-vdW": 3.8}, "400 °C": {"r²SCAN": 7.5, "PBEsol": 7.6, "RPBE": 8.2, "optB86b-vdW": 7.9}, "800 °C": {"r²SCAN": 9.5, "PBEsol": 9.6, "RPBE": 9.9, "optB86b-vdW": 9.7}}}, "the lowest form, in r²SCAN": {"form": "The guest lies off the sites, 1.67 Å from the nearest.", "guest's nearest atoms' distances, Å": {"Al": [2.09, 2.09, 2.09], "V": [2.69, 2.69, 2.69, 2.7, 2.7, 2.7]}, "guest's moment, μB": 0.0, "relaxation volume, Å³": 9.2, "atoms around the guest (x y z from it, Å)": "Al 0.01 -2.09 0.00; Al -1.80 1.05 0.00; Al 1.81 1.04 0.00; V -1.44 -0.83 -2.12; V 0.00 1.67 -2.12; V 1.44 -0.83 -2.12; V -1.44 -0.83 2.12; V 0.00 1.67 2.12; V 1.44 -0.83 2.12; C 0.00 0.00 -3.24; C 0.00 0.00 3.25; Al -2.89 -1.67 0.00; Al 0.00 3.35 0.00; Al 2.90 -1.67 0.00"}, "the highest saddle, in r²SCAN": {"on a hop in which": "the guest moves 2.88 Å", "guest's nearest atoms' distances, Å": {"Al": [2.04, 2.35, 2.37], "V": [2.42, 2.42]}, "guest's moment, μB": 0.0, "relaxation volume, Å³": 11.9, "atoms around the guest (x y z from it, Å)": "Al -0.02 -2.04 0.00; Al 1.44 1.86 0.00; Al -1.48 1.85 0.00; V -0.02 0.99 2.21; V -0.02 0.99 -2.21; Al 2.82 -0.72 0.00; Al -2.86 -0.72 0.00; V 1.42 -1.58 2.15; V 1.42 -1.58 -2.15; V -1.47 -1.58 2.14; V -1.47 -1.58 -2.14"}, "path": {"about": "Energies here are r²SCAN's with the quicker settings, over form A, which is the lowest with the final ones. These hops can be repeated without end, and each round advances the guest by 2.89 Å along [0 1 0] on average.", "forms": {"A": {"energy, eV": 0.0, "form": "The guest lies off the sites, 1.67 Å from the nearest."}}, "hops": [{"from": "A", "to": "A", "in which": "the guest moves 2.88 Å", "top, eV": 0.72}]}, "notes_on_the_results": {"doubts": ["The final run for another saddle fell 0.13 eV into another electronic or magnetic state, and the atoms weren't relaxed again."]}, "run_times": ["r²SCAN relaxation of the perfect supercell, in our DFT code (128 atoms): 65 s on 16 vCPUs (AMD EPYC).", "r²SCAN single points at the full cutoff, on the fine mesh with a search for lower electronic states, and on the coarse mesh, in our DFT code (128 atoms): 1,558 s on 16 vCPUs (AMD EPYC).", "single points in PBEsol, RPBE, optB86b-vdW, in our DFT code (128 atoms): 207 s on 8 vCPUs (AMD EPYC).", "relaxations of a reference crystal or molecule in each functional, in our DFT code, 10 runs (1 to 8 atoms): 4 to 51 s each on 8 vCPUs (AMD EPYC, Intel Xeon).", "a search for forms and paths with the learned potential PET-OMat-S 1.0, which only proposes structures (129 atoms): 931 s on 8 vCPUs (AMD EPYC).", "a stretch of the search for the lowest path, which is many r²SCAN relaxations and elastic bands, in our DFT code (129 atoms): 420 s on one H100.", "r²SCAN single points at the full cutoff, on the fine mesh with a search for lower electronic states, and on the coarse mesh, in our DFT code, 3 runs (129 atoms): 49 to 85 s each on one H100.", "single points in PBEsol, RPBE, optB86b-vdW, in our DFT code (129 atoms): 46 s on one H100."]}